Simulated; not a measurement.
{"title": "Electromigration barriers: the divacancy in Os2Al3", "crystal": {"formula": "Os2Al3", "structure": "Os2Al3 type", "space group": "I4/mmm (139)", "r²SCAN conventional cell's edges in Å, and its angles": [3.106, 3.106, 14.172, 90.0, 90.0, 90.0]}, "method": "Plane-wave PAW DFT in our DFT code, in a periodic cell of 125 sites, at the perfect crystal's lattice at 0 K, with no spin–orbit coupling or zero-point energy. The learned potential PET-MAD proposed the starting structures, and gives none of the values. Structures and vibrations are r²SCAN's, without spin, with 0.25 eV of Gaussian smearing and k-points about 0.24 Å⁻¹ apart. Energies are single points on an interpolated mesh that is three times as fine, extrapolated from 0.15 eV of smearing to none, each with a search for lower electronic and magnetic states at 0.40 Å⁻¹. PBEsol and RPBE take those structures, scaled to their own volumes of the crystal. The smooth cutoff's middle is 540 eV in r²SCAN and 360 eV in the others. Each energy is corrected to zero pressure, by r²SCAN's stress and bulk modulus. The vibrations of form 3 and the saddle of hop 2 were run separately, in 22 minutes on an H100, and aren't among its listed runs.", "lab_check": "This method missed its lab check. The main method differed from the measured values of 12 energies of vacancies' formation and migration by 12% on average; 5 elements' activation energies of self-diffusion by 3% on average; 5 elements' diffusion coefficients at high temperatures by a factor of 6.9 on average (all too low); 7 tracers' activation energies in compounds by 27% on average (5 too high); and 4 tracers' diffusion coefficients in compounds by a factor of 110 on average (all too low). Those are in Al, Co, Cu, Mo, MoSi2, Ni2Si, Ni3Al, NiAl, TiAl and W, and we found no firm value for Ru, Rh or Ir. Only the compounds' tracers were outside our limits. Compounds were taken as exactly stoichiometric, though a slight excess of one element can move their energies by more than these misses.", "our_tests": "In r²SCAN, in five or six crystals of high symmetry, cells of over twice the size moved 24 single defects' formation energies by 2% on average (0.13 eV at most), and 10 vacancies' barriers by 2% (0.08 eV). One of those cells' 9 searches for an interstitial missed its lowest form, by 0.2 eV. Denser k-points moved such energies by under 1% on average, and prefactors by up to threefold. A second search, on another potential, repeated 20 of 20 defects' barriers, and VASP's single points differed on 13 by under 1% on average (0.04 eV at most). A search can still miss a lower form or route. ", "about": "As this defect travels it carries 1 Al atom the other way and 1 Os atom the other way. A migration barrier is the highest saddle of the lowest route found on which the defect advances without end, over the lowest form that has the same atoms, which needn't lie on that route. How much it carries depends on its number too, so the activation energy adds its formation energy, with atoms taken from or given to the bulk. That is an effective energy at 300 °C, with the chemical potentials that the bulk's single defects set at the exact composition. Rates are from classical harmonic transition-state theory, with the forms in equilibrium with each other, and are poor for barriers under about 0.15 eV. All methods use r²SCAN's vibrations of all the free atoms, in which any mode under 1.0 THz counts as that, but for a saddle's unstable one. Diffusion is that of a walk on the listed hops. A hop with no prefactor of its own takes that of r²SCAN's limiting one, and a form with no vibrations of its own takes the entropy of r²SCAN's lowest. The walk's count of parallel paths can be threefold off. The temperatures stand for a working chip, an accelerated test and the hottest step in making its wiring, at zero pressure. The current's force isn't calculated here. Lengths are in Å, volumes in Å³, charges in e and moments in μB. Bader charges are rough, and are left out where the program found their basins unstable.", "search": {"about": "The potential tried hops of near atoms of either element into an empty site, and of two in a chain where one alone fell back. The defect had to stay within about 5 Å across, with at most three further misplaced atoms or empty sites. It sought no saddle over 7 eV. r²SCAN screened the likely hops by single points, and refined the lowest routes by climbing-image elastic bands.", "on the potential": {"forms": 264, "elastic bands": 603}, "in r²SCAN": {"single points": 21, "relaxations": 10, "elastic bands": 10}}, "effective formation energy of its lowest form, eV": {"r²SCAN": 3.41, "PBEsol": 3.37, "RPBE": 3.01, "spread": "0.40 eV, or 12% of their mean size"}, "binding energy of form 1 against its parts far apart (Al vacancy and Os vacancy), in eV, positive if bound": {"r²SCAN": 0.98, "PBEsol": 0.85, "RPBE": 0.82}, "supercell": [[7.7646, -7.7646, 7.086], [7.7646, 7.7646, 7.086], [-7.7646, 7.7646, 7.086]], "perfect crystal, in r²SCAN": {"Al": {"mean Bader charge": 2.17, "mean Bader volume": 4.63}, "Os": {"mean Bader charge": -3.26, "mean Bader volume": 27.2}}, "forms, with energies over each method's lowest": [{"form": 1, "energy, eV": {"r²SCAN": 0.0, "PBEsol": 0.0, "RPBE": 0.0}, "in r²SCAN": {"parts": [{"part": "Al vacancy", "site's multiplicity and symmetry": "4, 4mm", "neighbours": {"Os": "4 at 2.44", "Al": "4 at 2.62, 1 at 2.81, 4 at 3.08"}, "neighbours in the perfect cell": {"Os": "4 at 2.53, 1 at 2.80", "Al": "4 at 2.68, 1 at 2.77, 4 at 3.11"}, "neighbours' mean Bader charges": {"Os": -2.78, "Al": 2.08}}, {"part": "Os vacancy", "neighbours": {"Al": "4 at 2.47, 4 at 2.72", "Os": "1 at 3.05, 4 at 3.07"}, "neighbours in the perfect cell": {"Al": "4 at 2.53, 4 at 2.67, 1 at 2.80", "Os": "1 at 3.03, 4 at 3.11"}, "neighbours' mean Bader charges": {"Al": 2.07, "Os": -3.52}}], "the parts' distances from each other": [2.8], "structure": {"elements, in order": "Al74Os49", "positions": [[4.6573, -4.6581, 7.0486], [4.6592, -4.6586, 4.298], [7.7784, -4.659, 7.0773], [7.7424, -4.659, 9.8656], [0.0048, 3.1055, 11.395], [-0.0267, 0.0258, 0.0134], [-0.0467, 0.0462, 2.771], [0.0269, -0.0275, 11.3919], [1.5789, -1.5792, 7.0996], [1.5985, -1.5988, 9.8574], [1.5252, -1.5257, 4.3055], [4.6592, -1.5389, 7.077], [4.6592, -1.5748, 9.866], [4.6593, -1.5483, 4.3086], [7.7384, -1.5789, 7.0994], [7.7183, -1.5991, 9.8569], [0.0275, 6.2392, 11.3919], [-1.5202, 1.5204, 7.1048], [-1.5306, 1.5306, 9.8706], [-1.607, 1.6071, 4.3125], [1.5472, 1.5373, 7.0864], [1.5525, 1.5546, 9.8592], [1.5449, 1.5534, 4.308], [4.6584, 1.5436, 7.0865], [4.6586, 1.5527, 9.8644], [4.6585, 1.5489, 4.315], [7.7704, 1.5381, 7.0861], [7.7651, 1.5555, 9.8589], [0.008, 9.3192, 11.3939], [-4.6914, 4.692, 7.1047], [-4.6809, 4.6812, 9.8706], [-4.6045, 4.6053, 4.3116], [-1.5198, 4.6914, 7.105], [-1.5301, 4.681, 9.8707], [-1.6066, 4.6047, 4.3123], [1.5474, 4.674, 7.0867], [1.5525, 4.6565, 9.8594], [1.5449, 4.6581, 4.308], [3.0965, 3.1055, 14.1727], [3.1054, 3.1057, 16.9504], [3.1017, 3.1055, 11.4013], [4.6581, 4.6681, 7.0868], [4.6584, 4.6586, 9.8647], [4.6581, 4.6627, 4.3151], [6.2203, 3.1058, 14.1729], [6.211, 3.106, 16.9505], [6.2153, 3.1057, 11.4013], [7.7701, 4.674, 7.0862], [7.765, 4.6563, 9.859], [0.0078, 12.4222, 11.3939], [9.3052, 3.1061, 14.1639], [9.3414, 3.1061, 16.9508], [9.3129, 3.1059, 11.3947], [-4.6736, 7.7583, 7.0865], [-4.6566, 7.7637, 9.8592], [3.1067, -0.0082, 11.3943], [-1.5376, 7.7592, 7.0867], [-1.5547, 7.7644, 9.8593], [6.2112, -0.0076, 11.3944], [1.5795, 7.7915, 7.0999], [1.5988, 7.8111, 9.8575], [9.29, -0.027, 11.3916], [3.0904, 6.2179, 14.1723], [3.1077, 6.2125, 16.9451], [3.1063, 6.2197, 11.3942], [4.6587, 7.7504, 7.0771], [4.6589, 7.7865, 9.8663], [12.4233, -0.0046, 11.3947], [6.2269, 6.2172, 14.1724], [6.2093, 6.2119, 16.9452], [6.211, 6.2191, 11.3942], [3.0732, 9.2848, 14.1907], [3.0836, 9.2954, 16.9565], [3.1603, 9.3716, 11.3978], [-3.1057, 3.106, 8.6244], [-0.0364, 3.1059, 5.569], [-0.0115, 3.1057, 8.584], [-0.0161, 0.0158, 5.565], [0.0226, -0.0231, 8.6108], [1.5687, -1.5689, 12.651], [1.5298, -1.53, 1.5248], [4.6594, -1.5899, 12.6551], [-3.1053, 6.1997, 8.5839], [7.7489, -1.5686, 12.6515], [0.0232, 6.2348, 8.6108], [-1.5425, 1.5423, 12.6379], [-1.6254, 1.6247, 1.5188], [1.5537, 1.5465, 12.6585], [1.5467, 1.5579, 1.5225], [4.6587, 1.5499, 12.6569], [-3.1061, 9.3192, 8.5962], [7.7641, 1.5474, 12.6587], [0.0062, 9.3237, 8.6089], [3.0952, -3.0949, 5.551], [3.1771, -3.1748, 8.6048], [-1.5419, 4.6694, 12.6377], [6.1399, -3.1776, 8.605], [1.5537, 4.6645, 12.6586], [9.3113, -3.1114, 8.6086], [3.1026, 3.1057, 5.5708], [3.1076, 3.1056, 8.5959], [4.6585, 4.6617, 12.6569], [4.6581, 4.6571, 15.6818], [-1.5504, 10.8706, 12.6567], [6.2096, 3.1059, 8.5957], [7.764, 4.6642, 12.6584], [7.7706, 4.653, 15.695], [1.5903, 10.8709, 12.6548], [9.3296, 3.106, 8.5833], [3.0999, 0.0004, 5.5721], [3.1114, -0.0063, 8.6087], [-1.5469, 7.7657, 12.6581], [6.2062, -0.006, 8.6086], [1.5688, 7.781, 12.651], [9.2944, -0.0227, 8.6108], [10.8642, -1.5534, 12.6583], [3.1112, 6.2179, 8.6092], [4.6591, 7.8011, 12.6546], [4.6588, 7.7765, 15.6695], [6.2171, 6.2107, 19.7444], [6.2059, 6.2176, 8.6091], [10.8599, 1.5425, 12.6372], [3.1777, 9.3875, 8.6048]]}}}, {"form": 2, "energy, eV": {"r²SCAN": 0.21, "PBEsol": 0.24, "RPBE": 0.16}, "in r²SCAN": {"parts": ["Os vacancy", "Os vacancy", {"part": "Os on Al's site", "site's multiplicity and symmetry": "4, 4mm"}], "the parts' distances from each other, from an antisite's lattice site": [4.39, 2.53, 2.53]}}, {"form": 3, "energy, eV": {"r²SCAN": 0.22, "PBEsol": 0.06, "RPBE": 0.03}, "in r²SCAN": {"parts": ["Os vacancy", "Os vacancy", {"part": "Os on Al's site", "site's multiplicity and symmetry": "4, 4mm"}], "the parts' distances from each other, from an antisite's lattice site": [4.62, 2.8, 2.53], "its vibrations' entropy over form 1's, with thermal expansion, in k": -0.1, "its share of these defects at 300 °C": 0.04}}, {"form": 4, "energy, eV": {"r²SCAN": 0.48, "PBEsol": 0.46, "RPBE": 0.43}, "in r²SCAN": {"parts": [{"part": "Al vacancy", "site's multiplicity and symmetry": "4, 4mm"}, "Os vacancy"], "the parts' distances from each other": [2.53]}}, {"form": 5, "energy, eV": {"r²SCAN": 1.33, "PBEsol": 1.14, "RPBE": 1.15}, "in r²SCAN": {"parts": ["Os vacancy", "Os vacancy", {"part": "Os on Al's site", "site's multiplicity and symmetry": "2, 4/mmm"}], "the parts' distances from each other, from an antisite's lattice site": [4.34, 2.67, 2.67]}}, {"form": 6, "energy, eV": {"r²SCAN": 1.82, "PBEsol": 1.78, "RPBE": 1.64}, "in r²SCAN": {"parts": [{"part": "Al vacancy", "site's multiplicity and symmetry": "2, 4/mmm"}, "Os vacancy"], "the parts' distances from each other": [2.67]}}], "hops, with energies likewise": [{"hop": 1, "from form": 1, "to form": 3, "moves": ["Os goes 2.1 Å, from Os's site to Al's site"], "saddle, eV": {"r²SCAN": 0.96, "PBEsol": 0.84, "RPBE": 0.76}}, {"hop": 2, "from form": 4, "to form": 1, "moves": ["Al goes 2.62 Å, from Al's site to Al's site"], "saddle, eV": {"r²SCAN": 1.52, "PBEsol": 1.39, "RPBE": 1.35}, "r²SCAN Vineyard prefactor from form 1, THz": 15.0}, {"hop": 3, "from form": 4, "to form": 2, "moves": ["Os goes 2.36 Å, from Os's site to Al's site"], "saddle, eV": {"r²SCAN": 1.71, "PBEsol": 1.58, "RPBE": 1.43}, "r²SCAN Vineyard prefactor from form 1, THz": 0.055}, {"hop": 4, "from form": 4, "to form": 6, "moves": ["Al goes 2.38 Å along about ⟨1-12⟩, from Al's site to Al's site"], "saddle, eV": {"r²SCAN": 1.93, "PBEsol": 1.75, "RPBE": 1.64}}, {"hop": 5, "from form": 6, "to form": 4, "moves": ["Al goes 5.16 Å, from Al's site to Al's site"], "saddle, eV": {"r²SCAN": 3.09, "PBEsol": 2.97, "RPBE": 2.78}}, {"hop": 6, "from form": 6, "to form": 5, "moves": ["Os goes 2.46 Å, from Os's site to Al's site"], "saddle, eV": {"r²SCAN": 3.54, "PBEsol": 3.24, "RPBE": 3.07}}, {"hop": 7, "from form": 4, "to form": 3, "moves": ["Os goes 3.18 Å along about ⟨-112⟩, from Os's site to Al's site"], "saddle, eV": {"r²SCAN": 3.79, "PBEsol": 3.8, "RPBE": 3.55}, "r²SCAN Vineyard prefactor from form 1, THz": 0.048}], "directions": {"in the basal plane": {"the hops in one period of r²SCAN's route, each in some orientation and sense": [3, 3, 2, 2], "limiting hop": {"r²SCAN": 3, "PBEsol": 3, "RPBE": 3}, "migration barrier, eV": {"r²SCAN": 1.71, "PBEsol": 1.58, "RPBE": 1.43, "spread": "0.28 eV, or 18% of their mean size"}, "activation energy, with its formation, eV": {"r²SCAN": 5.12, "PBEsol": 4.95, "RPBE": 4.44, "spread": "0.68 eV, or 14% of their mean size"}, "r²SCAN migration volume": 7.3, "rates": {"r²SCAN unstable mode, i THz": 2.7, "r²SCAN Vineyard prefactor from form 1, in the fixed cell, THz": 0.055, "doubt": "This prefactor is under a hundredth of our hops' median, as the saddle stiffens the fixed cell's vibrations. We haven't tested whether the harmonic approximation holds there, so these rates may be far off.", "prefactor with thermal expansion, as used, THz": 1.1, "log10 of the passages over one such saddle each way, per second, over the number of defects in the lowest form": {"100 °C": {"r²SCAN": -11.0, "PBEsol": -9.3, "RPBE": -7.3, "spread": 3.7}, "300 °C": {"r²SCAN": -3.0, "PBEsol": -1.8, "RPBE": -0.6, "spread": 2.4}, "400 °C": {"r²SCAN": -0.8, "PBEsol": 0.2, "RPBE": 1.3, "spread": 2.1}}}, "log10 of the defect's own diffusion coefficient at 300 °C, in cm²/s": {"r²SCAN": -18.0, "PBEsol": -17.2, "RPBE": -16.0}, "limiting saddle, in r²SCAN": {"moving atoms": [{"element": "Os", "off the straight line": 0.08, "neighbours": {"Os": "2 at 2.45", "Al": "1 at 2.50, 1 at 2.59, 2 at 2.62, 2 at 3.04"}, "Bader charge": -1.85, "Bader volume": 26.6}], "structure": {"elements, in order": "Al74Os49", "positions": [[4.7498, -4.7498, 6.9599], [4.675, -4.675, 4.2934], [7.798, -4.6328, 7.0643], [7.7526, -4.6624, 9.8039], [0.0165, 3.1274, 11.3878], [0.0513, -0.0513, -0.0185], [-0.0521, 0.0521, 2.7343], [0.0828, -0.0828, 11.3451], [1.4962, -1.4962, 7.032], [1.7092, -1.7092, 9.7772], [1.5277, -1.5278, 4.2929], [4.6726, -1.497, 7.0521], [4.6146, -1.4844, 9.8665], [4.6718, -1.5362, 4.3122], [7.8038, -1.5284, 7.0677], [7.7423, -1.5842, 9.877], [0.0133, 6.227, 11.3907], [-1.5039, 1.504, 7.1541], [-1.5273, 1.5273, 9.8809], [-1.6279, 1.6279, 4.4427], [1.5153, 1.5632, 7.0711], [1.5562, 1.5608, 9.8623], [1.5324, 1.561, 4.2932], [4.6758, 1.5561, 7.0721], [4.658, 1.5482, 9.8603], [4.6581, 1.5582, 4.3144], [7.7791, 1.5393, 7.0904], [7.75, 1.5431, 9.8712], [0.0113, 9.3265, 11.3996], [-4.6987, 4.6986, 7.165], [-4.6579, 4.6579, 9.8949], [-4.5936, 4.5936, 4.4534], [-1.51, 4.7087, 7.1218], [-1.5503, 4.6646, 9.882], [-1.7018, 4.5644, 4.259], [1.5325, 4.6645, 7.0785], [1.5656, 4.6647, 9.8623], [1.542, 4.645, 4.2941], [3.1051, 3.1167, 14.1621], [3.1079, 3.1085, 16.9396], [3.107, 3.1023, 11.4033], [4.6479, 4.6596, 7.0761], [4.6561, 4.6567, 9.8536], [4.6623, 4.6577, 4.3173], [6.2084, 3.0888, 14.1582], [6.2164, 3.1066, 16.9464], [6.2063, 3.1065, 11.4004], [7.7749, 4.666, 7.095], [7.7527, 4.662, 9.8778], [0.0037, 12.4475, 11.4068], [9.2617, 3.0919, 14.1381], [9.249, 3.1501, 16.9525], [9.3007, 3.0928, 11.3982], [-4.666, 7.7543, 7.095], [-4.662, 7.7765, 9.8778], [3.0818, -0.0037, 11.4067], [-1.5392, 7.7501, 7.0904], [-1.5432, 7.7792, 9.8712], [6.2027, -0.0114, 11.3997], [1.5285, 7.7255, 7.0677], [1.5842, 7.787, 9.8769], [9.3022, -0.0133, 11.3907], [3.1001, 6.2322, 14.1645], [3.0999, 6.1991, 16.9483], [3.1196, 6.2226, 11.3801], [4.6328, 7.7313, 7.0643], [4.6625, 7.7766, 9.8039], [12.4018, -0.0165, 11.3878], [6.2014, 6.2493, 14.1571], [6.2037, 6.2085, 16.9484], [6.2036, 6.2322, 11.3793], [3.0559, 9.2746, 14.2078], [3.1, 9.3149, 16.968], [3.2002, 9.4664, 11.345], [-3.1113, 3.1114, 5.8277], [-3.0978, 3.0979, 8.6497], [-0.0467, 3.1179, 5.5531], [0.0082, 3.1093, 8.6132], [-0.0256, 0.0256, 5.551], [0.0365, -0.0365, 8.6255], [1.5841, -1.5841, 12.6646], [1.5423, -1.5423, 1.5498], [4.664, -1.5533, 12.6983], [-3.1071, 6.2214, 8.6387], [7.7308, -1.5884, 12.615], [0.0083, 6.2251, 8.6194], [-1.5064, 1.5064, 12.6146], [1.5325, 1.5439, 12.6623], [1.5406, 1.558, 1.5079], [4.6545, 1.5457, 12.6602], [-3.1007, 9.3171, 8.5983], [7.7511, 1.5397, 12.6529], [0.0252, 9.3179, 8.5917], [3.1115, -3.1115, 5.5878], [3.9542, -3.9541, 9.2943], [-1.5446, 4.6625, 12.6863], [6.1536, -3.1361, 8.5896], [1.5628, 4.6723, 12.645], [9.3123, -3.1034, 8.5931], [3.0893, 3.1042, 5.5681], [3.1061, 3.1047, 8.5916], [4.6604, 4.6753, 12.6541], [4.6599, 4.6586, 15.6777], [-1.5458, 10.8747, 12.6602], [6.2121, 3.1007, 8.5983], [7.7655, 4.6694, 12.6624], [7.7512, 4.6642, 15.6593], [1.5532, 10.8652, 12.6983], [9.3078, 3.1071, 8.6387], [3.0952, -0.0009, 5.5764], [3.1004, 0.0134, 8.5733], [-1.5397, 7.7781, 12.6529], [6.2114, -0.0253, 8.5917], [1.5884, 7.7985, 12.6149], [9.3041, -0.0082, 8.6194], [10.8569, -1.5627, 12.645], [3.1034, 6.2169, 8.5932], [4.6468, 7.8114, 12.6391], [4.6554, 7.7565, 15.6991], [6.2207, 6.2322, 19.7484], [6.2066, 6.224, 8.594], [10.8668, 1.5446, 12.6863], [3.1361, 9.3757, 8.5896]]}}}, "along c": {"the hops in one period of r²SCAN's route, each in some orientation and sense": [7, 1, 2, 4, 6, 6, 4], "limiting hop": {"r²SCAN": 7, "PBEsol": 7, "RPBE": 7}, "migration barrier, eV": {"r²SCAN": 3.79, "PBEsol": 3.8, "RPBE": 3.55, "spread": "0.25 eV, or 7% of their mean size"}, "activation energy, with its formation, eV": {"r²SCAN": 7.2, "PBEsol": 7.17, "RPBE": 6.56, "spread": "0.63 eV, or 9% of their mean size"}, "r²SCAN migration volume": 5.4, "rates": {"r²SCAN unstable mode, i THz": 2.9, "r²SCAN Vineyard prefactor from form 1, in the fixed cell, THz": 0.048, "doubt": "This prefactor is under a hundredth of our hops' median, as the saddle stiffens the fixed cell's vibrations. We haven't tested whether the harmonic approximation holds there, so these rates may be far off.", "prefactor with thermal expansion, as used, THz": 0.43, "log10 of the passages over one such saddle each way, per second, over the number of defects in the lowest form": {"100 °C": {"r²SCAN": -39.5, "PBEsol": -39.7, "RPBE": -36.3, "spread": 3.4}, "300 °C": {"r²SCAN": -21.7, "PBEsol": -21.8, "RPBE": -19.6, "spread": 2.2}, "400 °C": {"r²SCAN": -16.7, "PBEsol": -16.8, "RPBE": -15.0, "spread": 1.8}}}, "log10 of the defect's own diffusion coefficient at 300 °C, in cm²/s": {"r²SCAN": -35.4, "PBEsol": -35.8, "RPBE": -33.7}, "limiting saddle, in r²SCAN": {"moving atoms": [{"element": "Os", "off the straight line": 0.08, "neighbours": {"Al": "1 at 2.38, 3 at 2.41"}, "Bader charge": -1.82, "Bader volume": 26.7}], "structure": {"elements, in order": "Al74Os49", "positions": [[4.6882, -4.6882, 7.0859], [4.6499, -4.6499, 4.3244], [7.7736, -4.6107, 7.0851], [7.7052, -4.692, 9.8319], [0.0113, 3.1251, 11.4034], [0.0295, -0.0295, -0.0203], [0.0221, -0.0221, 2.6882], [0.0203, -0.0204, 11.3916], [1.6145, -1.6145, 7.1241], [1.5542, -1.5543, 9.8172], [1.5603, -1.5603, 4.3145], [4.6344, -1.5312, 7.0885], [4.6519, -1.5049, 9.8953], [4.6545, -1.5523, 4.3227], [7.7384, -1.595, 7.1079], [7.7967, -1.5196, 9.8129], [-0.0096, 6.2047, 11.4076], [-1.5313, 1.5313, 7.1167], [-1.5386, 1.5386, 9.8717], [-1.3769, 1.3768, 4.4149], [1.562, 1.5685, 7.099], [1.5434, 1.5593, 9.865], [1.5238, 1.5467, 4.3087], [4.6502, 1.5515, 7.0821], [4.6656, 1.5524, 9.8714], [4.6574, 1.5416, 4.3205], [7.7739, 1.5599, 7.0855], [7.7747, 1.558, 9.8587], [-0.0046, 9.2941, 11.4017], [-4.6729, 4.6729, 7.078], [-4.6649, 4.6648, 9.8622], [-4.7617, 4.7617, 4.2639], [-1.5439, 4.6832, 7.0762], [-1.5489, 4.6689, 9.8624], [-1.4146, 4.8089, 4.2568], [1.5623, 4.658, 7.0947], [1.5559, 4.6692, 9.8629], [1.5334, 4.6493, 4.2956], [3.1086, 3.1214, 14.1662], [3.1025, 3.0968, 16.9589], [3.0986, 3.1049, 11.4039], [4.6432, 4.6559, 7.0802], [4.6678, 4.6621, 9.8729], [4.6597, 4.666, 4.3179], [6.213, 3.1144, 14.1681], [6.2121, 3.0989, 16.9574], [6.223, 3.1072, 11.4065], [7.7763, 4.6538, 7.0836], [7.7639, 4.6656, 9.8618], [-0.0121, 12.4448, 11.4012], [9.2959, 3.1301, 14.1746], [9.2697, 3.1126, 16.9812], [9.3169, 3.1101, 11.4087], [-4.6539, 7.7529, 7.0837], [-4.6657, 7.7653, 9.8618], [3.0844, 0.0121, 11.4013], [-1.5599, 7.7553, 7.0855], [-1.558, 7.7545, 9.8587], [6.2352, 0.0047, 11.4018], [1.5951, 7.7908, 7.1079], [1.5196, 7.7325, 9.8129], [9.3245, 0.0096, 11.4076], [3.1065, 6.2022, 14.1807], [3.0953, 6.2087, 16.949], [3.1153, 6.2312, 11.3816], [4.6107, 7.7555, 7.0851], [4.6921, 7.8239, 9.8319], [12.4041, -0.0114, 11.4034], [6.1961, 6.2025, 14.185], [6.2053, 6.2211, 16.9511], [6.2179, 6.2408, 11.3948], [3.0814, 9.3084, 14.1623], [3.0958, 9.3135, 16.9485], [2.9557, 9.1792, 11.3427], [-3.0569, 3.0569, 4.404], [-3.1023, 3.1023, 8.6024], [-0.0425, 3.1106, 5.5722], [-0.016, 3.1092, 8.5957], [0.0478, -0.0478, 5.6623], [0.0079, -0.008, 8.6102], [1.5538, -1.5539, 12.6742], [1.5574, -1.5575, 1.5073], [4.6615, -1.5843, 12.6273], [-3.1082, 6.1946, 8.5894], [7.7899, -1.5346, 12.6881], [-0.004, 6.2093, 8.5916], [-1.5476, 1.5476, 12.6555], [1.5364, 1.5551, 12.6807], [1.5294, 1.5637, 1.5049], [4.6618, 1.5463, 12.6594], [-3.1061, 9.3148, 8.5986], [7.7703, 1.5523, 12.671], [-0.0072, 9.3151, 8.5952], [3.1095, -3.1095, 5.5931], [3.2337, -3.2336, 8.6874], [-1.5597, 4.6506, 12.6904], [6.1117, -3.1413, 8.6772], [1.5595, 4.6725, 12.6573], [9.3084, -3.1254, 8.611], [3.0876, 3.1021, 5.5619], [3.1092, 3.1053, 8.6109], [4.6624, 4.6769, 12.6479], [4.6592, 4.6554, 15.6969], [-1.5464, 10.8673, 12.6593], [6.2144, 3.106, 8.5987], [7.7643, 4.6735, 12.6587], [7.7598, 4.6545, 15.6935], [1.5844, 10.8677, 12.6273], [9.3346, 3.1081, 8.5894], [3.0911, 0.0003, 5.5727], [3.1101, 0.0048, 8.6075], [-1.5523, 7.7589, 12.6709], [6.2141, 0.0071, 8.5952], [1.5346, 7.7394, 12.6881], [9.3199, 0.004, 8.5917], [10.8566, -1.5595, 12.6573], [3.1254, 6.2207, 8.611], [4.654, 7.807, 12.6583], [4.6554, 7.7806, 15.6817], [6.2095, 6.2281, 19.7668], [6.2009, 6.2351, 8.5909], [10.8786, 1.5596, 12.6904], [3.1414, 9.4173, 8.6771]]}}}}, "for reference, copper's vacancy, calculated alike": {"migration barrier, eV": {"r²SCAN": 0.81, "PBEsol": 0.82, "RPBE": 0.69}, "activation energy, with its formation, eV": {"r²SCAN": 1.96, "PBEsol": 2.07, "RPBE": 1.68}}, "doubts": ["Some of these results are doubtful; see the notes after them."], "notes_on_the_results": {"doubts": ["The potential's search left paths untried or unsettled that might be lower.", "Among the single defects, which set the chemical potentials: The search found other magnetic states, lower by up to 0.41 eV in r²SCAN, 0.12 eV in PBEsol and 0.20 eV in RPBE. Their energies are used, but their structures weren't relaxed again. r²SCAN tends to overstate metals' magnetism."]}, "run_times": ["r²SCAN relaxation of the crystal, and its stresses in each functional, in our DFT code (5 atoms): 214 s on 16 vCPUs (AMD EPYC).", "r²SCAN relaxation in our DFT code (125 atoms): 8 s on one H200.", "r²SCAN single point, with a search for lower electronic states, in our DFT code (125 atoms): 21 s on one H200.", "PBEsol single point, with a search for lower electronic states, in our DFT code (125 atoms): 12 s on one H200.", "RPBE single point, with a search for lower electronic states, in our DFT code (125 atoms): 12 s on one H200.", "r²SCAN vibrations in our DFT code, 2 runs (125 atoms): 12 to 13 s each on one H200.", "search for forms and paths on a learned potential (123 atoms): 6,371 s on 16 vCPUs (AMD EPYC).", "r²SCAN single points on proposed structures in our DFT code, 4 runs (123 atoms): 13 to 23 s each on one H100.", "r²SCAN relaxation in our DFT code, 9 runs (123 atoms): 52 to 183 s each on 16 vCPUs (AMD EPYC, AMD EPYC 9755).", "r²SCAN relaxation in our DFT code (123 atoms): 13 s on one H100.", "r²SCAN climbing-image elastic band in our DFT code, 9 runs (123 atoms): 391 to 1,966 s each on 16 vCPUs (AMD EPYC, Intel Xeon).", "r²SCAN climbing-image elastic band in our DFT code (123 atoms): 34 s on one H100.", "r²SCAN single point, with a search for lower electronic states, in our DFT code, 6 runs (123 atoms): 240 to 677 s each on 16 vCPUs (AMD EPYC, Intel Xeon).", "PBEsol single point, with a search for lower electronic states, in our DFT code, 6 runs (123 atoms): 101 to 310 s each on 16 vCPUs (AMD EPYC, Intel Xeon, Intel Xeon 6975P-C).", "RPBE single point, with a search for lower electronic states, in our DFT code, 5 runs (123 atoms): 164 to 178 s each on 16 vCPUs (Intel Xeon, Intel Xeon 6975P-C).", "RPBE single point, with a search for lower electronic states, in our DFT code, 8 runs (123 atoms): 15 to 23 s each on one H100.", "r²SCAN vibrations, for some of the atoms, in our DFT code, 12 runs (123 atoms): 117 to 142 s each on one H100.", "r²SCAN single point, with a search for lower electronic states, in our DFT code, 7 runs (123 atoms): 22 to 32 s each on one H100.", "PBEsol single point, with a search for lower electronic states, in our DFT code, 7 runs (123 atoms): 14 to 16 s each on one H100."]}